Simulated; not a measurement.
{"reaction": "RuO4 + NH3 → RuO2(NH2O)(OH)", "what": "[3+2] addition in the gas: the H–NH2 bond of NH3 splits between two oxo ligands, which reduces the Ru.", "about": "One reaction of two uncharged molecules in the gas. The first is a precursor for atomic layer or chemical vapour deposition, a fragment of one or the product of its earlier exchanges, and the other a co-reactant, etchant, by-product or radical that it may meet. Such reactions run where doses overlap, and are only analogues of those on a surface. The reaction was listed by rule, so the same pair may react faster in another way, and its molecules may never have been made. Each is taken as a monomer, though some, such as BH3 and many of Al's, dimerise. Formulas show which atoms are joined, and no multiple bonds.", "method": {"program": "PySCF 2.15.1, in Gaussian basis sets with density fitting. Elements beyond Kr have scalar-relativistic core potentials, and lighter ones no relativity.", "search": "The learned potential OrbMol-v2 searched each molecule's shapes, conformers and spins. It sought the path from random guesses with the bonds half made, and by drawing the free molecules together, and followed each saddle down on both sides. Isomers of one complex are taken to interconvert freely.", "structures": "The lowest few forms of each molecule and the lowest path's saddles were relaxed in ωB97X-D3(BJ), in def2-TZVP with def2-SVP on C and H. So were that path's intermediates, and the reactants' complex and the deepest one where the potential binds them by over 34 kJ/mol, in one whole spin. That functional also gave the harmonic vibrations (by finite differences), the dipoles, the Mayer bond orders and the Hirshfeld charges, whose free atoms are spherical, spin-restricted Hartree–Fock ones.", "energies": "Single points on those structures in def2-TZVPD, with no counterpoise correction. ωB97M-V is the main method, and each molecule has the spin that is lowest in it. Open shells are unrestricted, and so is a singlet saddle, pair's complex or molecule with a partly filled d shell, where ωB97X-D3(BJ) finds that lower. Those states were tested for stability only in that functional, from which the others start. The d⁰ molecules of Cr, Ru and Os were tested too, unless a doubt says otherwise, but are taken as open shells only where all four functionals prefer that by 8 kJ/mol or more, since exact exchange favours it. Other singlet molecules are restricted and untested. r²SCAN has no exact exchange, and usually puts barriers too low. Spin–orbit coupling is left out, but for the levels of free O, OH and halogen atoms, which are from separate first-order PBE0 runs in our DFT code.", "CCSD(T)": "On restricted Hartree–Fock orbitals with a frozen core, in def2-TZVPP, plus MP2's change on going to def2-QZVPP. It isn't extrapolated to a complete basis. Transition metals' outer s and p shells, and the d shells of Ga to Br and In to I, are correlated in these valence bases with no counterpoise correction, which overbinds their saddles and complexes (by up to 26 kJ/mol, or 39%, in a few tests in MP2).", "thermal_terms": "Ideal gases at 1 bar, of rigid rotors with unscaled harmonic vibrations, each in one conformer. The entropy of modes under about 100 cm⁻¹ is damped by Grimme's formula. All the methods share these terms.", "rates": "Transition-state theory from the free reactants over each saddle, with Eckart's tunnelling. That is in series with their meeting, as hard spheres 5 Å across, and with the products' parting, by detailed balance with such a meeting (or for a single product, with its falling apart at kT/h). They're forward rates, in the limit of high pressure, with any complex in a steady state. An error of 10 kJ/mol changes one eightfold at 300 °C. The shared entropies' error can be tenfold too, and isn't in the spread."}, "known_errors": ["Against measurements on small molecules, ωB97M-V missed three of our five marks. Its reaction enthalpies are off by 7 kJ/mol on average (8%) in 27 cases with no transition metal, which passed, and by 20 (24%) in 14 with one, which missed. Its 16 rates of abstraction are off threefold on average, which passed. Its 12 other rates are off twentyfold, and their changes between like cases by 106%, which missed. The worst are its only two of transition metals: Ti(NMe2)4 with NH3 is ten million times too slow, for no known reason, and Fe(CO)4 with H2, which changes spin, 20,000 times too fast. Its 20 activation energies are off by 7 kJ/mol (42%), which missed. In that order CCSD(T), which lacks that Ti case, is off by 6%, 16%, elevenfold, eightfold and 21%. Four more cases have no calculated rate. Nearly all the rates are of silanes and germanes, and none is of Mo, W, Ru, Rh or Ir, nor of an exchange between centres, a silylation, an addition to an oxo or a transfer of O.", "In 47 random cases with a rate, most of them small, a separate search from other random starts gave one over ten times higher in 1 (2%), by 300,000 times, and over ten times lower in 2.", "DFT refines only the potential's lowest saddle for a stage, unless that fails. "], "molecules": {"RuO4": {"spin": "singlet", "charges_e": ["Ru +1.07"], "dipole_D": 0.0, "symmetry_number": 12}, "NH3": {"spin": "singlet", "reacting_bonds": ["H–N 1.01 Å, order 1.00"], "dipole_D": 1.7, "symmetry_number": 3}, "RuO2(NH2O)(OH)": {"spin": "singlet", "other_spins_over_it_kJ_mol": {"triplet": {"ωB97M-V": 40.3, "PW6B95-D3(BJ)": 32.4, "PBE0-D3(BJ)": 28.8, "r²SCAN-D4": 31.1}}, "reacting_bonds": ["H–O 0.97 Å, order 0.95", "N–O 1.41 Å, order 0.97"], "charges_e": ["Ru +0.87", "N -0.16"], "dipole_D": 3.83, "symmetry_number": 1}}, "the_parted_bond_in_the_product": "H–N 3.66 Å, order 0.00", "reaction_enthalpy_at_298_K_kJ_mol": {"ωB97M-V": -80.6, "PW6B95-D3(BJ)": -42.8, "PBE0-D3(BJ)": -36.9, "r²SCAN-D4": 36.2, "CCSD(T)": 14.1, "range": "116.8 kJ/mol, 277% of their mean size", "signs": "differ"}, "of_which_zero_point_kJ_mol": 11.3, "reaction_entropy_at_298_K_J_mol_K": -120.3, "ωB97M-V_reaction_free_energy_at_1_bar_kJ_mol": {"100 °C": -35.6, "200 °C": -23.6, "300 °C": -11.8, "400 °C": -0.2}, "paths": [{"whole_spin": "singlet", "tries": 192, "path": "The lowest found. A lower one may exist.", "stages": [{"saddle_between": "the reactants' complex and the product, by descents in DFT", "imaginary_mode_cm-1": "1041i", "enthalpy_over_the_free_reactants_at_298_K_kJ_mol": {"ωB97M-V": 76.9, "PW6B95-D3(BJ)": 77.5, "PBE0-D3(BJ)": 73.8, "r²SCAN-D4": 82.0, "CCSD(T)": 97.2, "range": "23.4 kJ/mol, 29% of their mean size", "signs": "agree"}, "of_which_zero_point_kJ_mol": 3.6, "entropy_at_298_K_J_mol_K": -134.7, "parting": ["H–N 1.06 Å, order 0.85"], "forming": ["H–O 1.58 Å, order 0.16", "N–O 1.81 Å, order 0.50"], "other_bonds_between_the_two": ["Ru–N 2.97 Å, order 0.18"], "charge_on_the_first_reactants_atoms_e": -0.37, "spin_on_them": -0.25, "structure_Å": "Ru 0.00 0.00 0.00; O -1.14 0.71 1.15; O -1.28 -0.39 -1.12; O 0.97 1.16 -0.68; O 0.65 -1.41 0.59; N -2.85 0.63 0.55; H -3.29 0.08 1.28; H -3.10 1.60 0.53; H -2.55 0.15 -0.35"}]}], "rates": {"°C": [100, 200, 300, 400], "log10_rate_constant_cm3_per_molecule_and_s": {"ωB97M-V": [-23.9, -21.5, -20.0, -18.8], "PW6B95-D3(BJ)": [-24.0, -21.6, -20.0, -18.8], "PBE0-D3(BJ)": [-23.4, -21.2, -19.7, -18.6], "r²SCAN-D4": [-24.6, -22.1, -20.4, -19.2], "CCSD(T)": [-26.7, -23.8, -21.8, -20.4], "range": [3.3, 2.6, 2.1, 1.8]}, "ωB97M-V_log10_chance_per_collision": [-14.6, -12.3, -10.8, -9.7], "ωB97M-V_limited_at_300_°C_by": "a saddle", "ωB97M-V_tunnelling_factor_at_the_highest_saddle": [2.2, 1.6, 1.4, 1.2]}, "doubts": ["A single product has to lose its energy in collisions, so at a reactor's low pressure the rate can be far lower, or the product may fall apart in another way.", "Some of these results are doubtful; see the notes after them."], "notes_on_the_results": {"doubts": ["CCSD(T) is unsure for the singlet saddle, whose T1 diagnostic is 0.052.", "On the potential the singlet saddle's descent towards the reactants stops in a strained form, about 34 kJ/mol over them. The way between the two wasn't sought, so the barrier may be higher."]}, "run_times": ["search over shapes, conformers and spins, with the learned potential OrbMol-v2, 3 runs (4 to 9 atoms): 12 to 69 s each on 4 vCPUs (AMD EPYC, Intel Xeon).", "ωB97X-D3(BJ) relaxations and vibrations, and single points in four functionals, in PySCF, 2 runs (5 atoms): 175 to 1,691 s each on 8 vCPUs (AMD EPYC).", "ωB97X-D3(BJ) relaxations and vibrations, and single points in four functionals, in PySCF (4 atoms): 16 s on 4 vCPUs (AMD EPYC).", "ωB97X-D3(BJ) relaxations and vibrations, and single points in four functionals, in PySCF, 2 runs (9 atoms): 324 to 1,386 s each on 16 vCPUs (AMD EPYC, Intel Xeon).", "search for a reaction's path, with the learned potential OrbMol-v2, 2 runs (9 atoms): 170 to 409 s each on 16 vCPUs (AMD EPYC).", "ωB97X-D3(BJ) saddle search and vibrations, and single points in four functionals, in PySCF (9 atoms): 2,104 s on 8 vCPUs (AMD EPYC).", "CCSD(T) in a triple-zeta basis, and MP2 in that and a quadruple-zeta one, in PySCF, 2 runs (9 atoms): 656 to 1,014 s each on 16 vCPUs (Intel Xeon).", "CCSD(T) in a triple-zeta basis, and MP2 in that and a quadruple-zeta one, in PySCF (5 atoms): 329 s on 8 vCPUs (AMD EPYC).", "CCSD(T) in a triple-zeta basis, and MP2 in that and a quadruple-zeta one, in PySCF (4 atoms): 8 s on 4 vCPUs (AMD EPYC)."]}